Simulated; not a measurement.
{"formula": "Cm2Ta2O7Cl2", "space_group": "C2/m", "property": "altermagnetism and spin splitting", "method": {"name": "r²SCAN", "program": "dft", "known_error": "Its classing of a given order agreed with a second analysis for all 137 antiferromagnets in our tests, so it is as sure as the calculated order and structure."}, "notes": ["These values belong to the calculated collinear order, which may well not be the real one, and another order would have others.", "The values leave out spin–orbit coupling.", "The remaining notes are on the crystal's structure and ground state.", "Nearly all the compounds of Cm from which the hull is built are copies of like elements' compounds, so a missing competing phase is likelier than usual.", "In a wide-gap oxide of Ti, V, Nb, Ta, Mo or W, the gap in r²SCAN is typically 0 to 15% below the measured edge of absorption, by our tests.", "With spin–orbit coupling a gap in r²SCAN is usually too narrow, so it needn't be nearer the real one than the gap without.", "r²SCAN can choose the wrong magnetic order, or give one to a crystal that really has none."], "structure": {"cell": {"a": 15.392, "b": 3.913, "c": 6.881, "beta": 113.73}, "sites": [["Cm", "4i", 0.3068, 0, 0.3351], ["Ta", "4i", 0.0346, 0, 0.2991], ["O", "2a", 0, 0, 0], ["O", "4i", 0.0811, 0, 0.6539], ["O", "4i", 0.1755, 0, 0.4321], ["O", "4i", 0.4537, 0, 0.6616], ["Cl", "4i", 0.3214, 0, 0.9337]], "relaxed_in": "r²SCAN", "starting_structure": "a guess, made by putting other elements into another crystal's structure, with its cell estimated from like compounds, by learned potentials and a fit to DFT's volumes"}, "values": {"is_altermagnet": false, "largest_spin_moment_within_a_sphere_μB": 6.44}, "ground_state": {"method": "r²SCAN", "program": "dft", "energy_above_hull_meV_per_atom": 0, "magnetic_order": "antiferromagnetic"}, "notes_on_the_results": {"notes": ["In the calculated order, spins are opposed in 3/4 of the Cm–Cm pairs at 3.91 Å and in half at 4.65 Å. The real crystal's pattern can be another.", "It isn't an altermagnet, since a translation takes one spin's atoms to the other's, which makes the two spins' bands the same at every k-point. None of the orders that were searched is one."]}}